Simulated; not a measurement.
{"series": "The (0001) films of TaSi2 (C40)", "what_changes": "the thickness", "about": "These values are gathered from the members' own records, and the series may have further members that aren't given here. A pair of members is compared in the methods that have both. The methods disagree on it if two put it in opposite orders, each by more than any stated margin, and it's otherwise too close to tell if one is within that margin. Signs are counted likewise. A percentage is null where the mean size is within the margin. Agreement between methods doesn't show that they're right.", "quantities": [{"quantity": "the ballistic conductance per area along [11-20], in 1/(fΩ m²)", "methods_and_checks": [{"for": ["0.22 nm, of TaSi2"], "about": "Plane-wave DFT in VASP, for perfect, free-standing cuts through the crystal, relaxed in r²SCAN in their shortest repeat, and scaled to each other method's lattice. Sizes are nominal. The ballistic conductance counts the open channels at 300 K, and isn't a resistivity. It hasn't been checked against measurements."}, {"for": ["0.44 nm, of Ta2Si4", "0.66 nm, of Ta3Si6", "0.87 nm, of Ta4Si8", "1.09 nm, of Ta5Si10", "1.31 nm, of Ta6Si12", "1.75 nm, of Ta8Si16", "2.40 nm, of Ta11Si22"], "about": "Plane-wave DFT in VASP, for perfect, free-standing cuts through the crystal, relaxed in r²SCAN in their shortest repeat, and scaled to each other method's lattice. PBEsol+SOC has spin–orbit coupling. Sizes are nominal. The ballistic conductance counts the open channels at 300 K, and isn't a resistivity. It hasn't been checked against measurements."}], "members": [{"member": "0.22 nm, of TaSi2", "note": "It has moments in r²SCAN, unlike the bulk in these runs. r²SCAN tends to overestimate a metal's moments, so they may be too large or spurious. In r²SCAN two starts ended in different states of the spins, and this is the lowest that we found.", "r²SCAN": 1.95, "PBEsol": 2.16, "RPBE": 1.95}, {"member": "0.44 nm, of Ta2Si4", "r²SCAN": 0.686, "PBEsol": 0.714, "RPBE": 0.705, "PBEsol+SOC": 0.643}, {"member": "0.66 nm, of Ta3Si6", "r²SCAN": 0.763, "PBEsol": 0.772, "RPBE": 0.762, "PBEsol+SOC": 0.681}, {"member": "0.87 nm, of Ta4Si8", "r²SCAN": 0.539, "PBEsol": 0.573, "RPBE": 0.573, "PBEsol+SOC": 0.537}, {"member": "1.09 nm, of Ta5Si10", "r²SCAN": 0.653, "PBEsol": 0.666, "RPBE": 0.666, "PBEsol+SOC": 0.611}, {"member": "1.31 nm, of Ta6Si12", "r²SCAN": 0.531, "PBEsol": 0.563, "RPBE": 0.583, "PBEsol+SOC": 0.498}, {"member": "1.75 nm, of Ta8Si16", "r²SCAN": 0.463, "PBEsol": 0.477, "RPBE": 0.485, "PBEsol+SOC": 0.466}, {"member": "2.40 nm, of Ta11Si22", "r²SCAN": 0.403, "PBEsol": 0.418, "RPBE": 0.419, "PBEsol+SOC": 0.405}], "agreement": {"margin": 0.01, "all methods": {"on_each_member's_sign": {"agree": 8, "disagree": 0}, "on_each_pair's_order": {"agree": 27, "disagree": 0, "too_close_to_tell": 1}}, "PBEsol against r²SCAN": {"on_each_member's_sign": {"agree": 8, "disagree": 0}, "on_each_pair's_order": {"agree": 27, "disagree": 0, "too_close_to_tell": 1}, "mean_difference": 0.0444, "mean_absolute_difference_as_percent_of_the_mean_size": 5.9, "mean_absolute_difference_in_changes_between_members_as_percent_of_their_mean_size": 12.2}, "RPBE against r²SCAN": {"on_each_member's_sign": {"agree": 8, "disagree": 0}, "on_each_pair's_order": {"agree": 27, "disagree": 0, "too_close_to_tell": 1}, "mean_difference": 0.0194, "mean_absolute_difference_as_percent_of_the_mean_size": 2.6, "mean_absolute_difference_in_changes_between_members_as_percent_of_their_mean_size": 4.4}, "PBEsol+SOC against r²SCAN": {"on_each_member's_sign": {"agree": 7, "disagree": 0}, "on_each_pair's_order": {"agree": 20, "disagree": 0, "too_close_to_tell": 1}, "mean_difference": -0.0281, "mean_absolute_difference_as_percent_of_the_mean_size": 5.1, "mean_absolute_difference_in_changes_between_members_as_percent_of_their_mean_size": 23.4}}}, {"quantity": "the ballistic conductance per area along [10-10], in 1/(fΩ m²)", "methods_and_checks": [{"for": ["0.22 nm, of TaSi2"], "about": "Plane-wave DFT in VASP, for perfect, free-standing cuts through the crystal, relaxed in r²SCAN in their shortest repeat, and scaled to each other method's lattice. Sizes are nominal. The ballistic conductance counts the open channels at 300 K, and isn't a resistivity. It hasn't been checked against measurements."}, {"for": ["0.44 nm, of Ta2Si4", "0.66 nm, of Ta3Si6", "0.87 nm, of Ta4Si8", "1.09 nm, of Ta5Si10", "1.31 nm, of Ta6Si12", "1.75 nm, of Ta8Si16", "2.40 nm, of Ta11Si22"], "about": "Plane-wave DFT in VASP, for perfect, free-standing cuts through the crystal, relaxed in r²SCAN in their shortest repeat, and scaled to each other method's lattice. PBEsol+SOC has spin–orbit coupling. Sizes are nominal. The ballistic conductance counts the open channels at 300 K, and isn't a resistivity. It hasn't been checked against measurements."}], "members": [{"member": "0.22 nm, of TaSi2", "note": "It has moments in r²SCAN, unlike the bulk in these runs. r²SCAN tends to overestimate a metal's moments, so they may be too large or spurious. In r²SCAN two starts ended in different states of the spins, and this is the lowest that we found.", "r²SCAN": 2.0, "PBEsol": 2.23, "RPBE": 2.0}, {"member": "0.44 nm, of Ta2Si4", "r²SCAN": 0.833, "PBEsol": 0.834, "RPBE": 0.852, "PBEsol+SOC": 0.744}, {"member": "0.66 nm, of Ta3Si6", "r²SCAN": 0.752, "PBEsol": 0.77, "RPBE": 0.76, "PBEsol+SOC": 0.678}, {"member": "0.87 nm, of Ta4Si8", "r²SCAN": 0.518, "PBEsol": 0.551, "RPBE": 0.559, "PBEsol+SOC": 0.523}, {"member": "1.09 nm, of Ta5Si10", "r²SCAN": 0.579, "PBEsol": 0.591, "RPBE": 0.596, "PBEsol+SOC": 0.542}, {"member": "1.31 nm, of Ta6Si12", "r²SCAN": 0.521, "PBEsol": 0.551, "RPBE": 0.564, "PBEsol+SOC": 0.501}, {"member": "1.75 nm, of Ta8Si16", "r²SCAN": 0.419, "PBEsol": 0.438, "RPBE": 0.442, "PBEsol+SOC": 0.429}, {"member": "2.40 nm, of Ta11Si22", "r²SCAN": 0.381, "PBEsol": 0.397, "RPBE": 0.393, "PBEsol+SOC": 0.386}], "agreement": {"margin": 0.01, "all methods": {"on_each_member's_sign": {"agree": 8, "disagree": 0}, "on_each_pair's_order": {"agree": 27, "disagree": 0, "too_close_to_tell": 1}}, "PBEsol against r²SCAN": {"on_each_member's_sign": {"agree": 8, "disagree": 0}, "on_each_pair's_order": {"agree": 27, "disagree": 0, "too_close_to_tell": 1}, "mean_difference": 0.0449, "mean_absolute_difference_as_percent_of_the_mean_size": 6.0, "mean_absolute_difference_in_changes_between_members_as_percent_of_their_mean_size": 12.4}, "RPBE against r²SCAN": {"on_each_member's_sign": {"agree": 8, "disagree": 0}, "on_each_pair's_order": {"agree": 27, "disagree": 0, "too_close_to_tell": 1}, "mean_difference": 0.0204, "mean_absolute_difference_as_percent_of_the_mean_size": 2.7, "mean_absolute_difference_in_changes_between_members_as_percent_of_their_mean_size": 3.5}, "PBEsol+SOC against r²SCAN": {"on_each_member's_sign": {"agree": 7, "disagree": 0}, "on_each_pair's_order": {"agree": 20, "disagree": 0, "too_close_to_tell": 1}, "mean_difference": -0.0286, "mean_absolute_difference_as_percent_of_the_mean_size": 6.0, "mean_absolute_difference_in_changes_between_members_as_percent_of_their_mean_size": 23.9}}}, {"quantity": "the excess energy over the bulk and any surplus element, for the nominal surface, as a mean of both faces, in J/m²", "methods_and_checks": [{"for": ["0.22 nm, of TaSi2"], "about": "Plane-wave DFT in VASP, for perfect, free-standing cuts through the crystal, relaxed in r²SCAN in their shortest repeat, and scaled to each other method's lattice. Sizes are nominal. The ballistic conductance counts the open channels at 300 K, and isn't a resistivity. It hasn't been checked against measurements."}, {"for": ["0.44 nm, of Ta2Si4", "0.66 nm, of Ta3Si6", "0.87 nm, of Ta4Si8", "1.09 nm, of Ta5Si10", "1.31 nm, of Ta6Si12", "1.75 nm, of Ta8Si16", "2.40 nm, of Ta11Si22"], "about": "Plane-wave DFT in VASP, for perfect, free-standing cuts through the crystal, relaxed in r²SCAN in their shortest repeat, and scaled to each other method's lattice. PBEsol+SOC has spin–orbit coupling. Sizes are nominal. The ballistic conductance counts the open channels at 300 K, and isn't a resistivity. It hasn't been checked against measurements."}], "members": [{"member": "0.22 nm, of TaSi2", "note": "It has moments in r²SCAN, unlike the bulk in these runs. r²SCAN tends to overestimate a metal's moments, so they may be too large or spurious. In r²SCAN two starts ended in different states of the spins, and this is the lowest that we found.", "r²SCAN": 2.44, "PBEsol": 2.63, "RPBE": 2.19}, {"member": "0.44 nm, of Ta2Si4", "r²SCAN": 2.3, "PBEsol": 2.4, "RPBE": 2.0}, {"member": "0.66 nm, of Ta3Si6", "r²SCAN": 2.48, "PBEsol": 2.59, "RPBE": 2.18}, {"member": "0.87 nm, of Ta4Si8", "r²SCAN": 2.49, "PBEsol": 2.6, "RPBE": 2.18}, {"member": "1.09 nm, of Ta5Si10", "r²SCAN": 2.51, "PBEsol": 2.62, "RPBE": 2.2}, {"member": "1.31 nm, of Ta6Si12", "r²SCAN": 2.49, "PBEsol": 2.61, "RPBE": 2.19}, {"member": "1.75 nm, of Ta8Si16", "r²SCAN": 2.49, "PBEsol": 2.61, "RPBE": 2.19}, {"member": "2.40 nm, of Ta11Si22", "r²SCAN": 2.49, "PBEsol": 2.61, "RPBE": 2.19}], "agreement": {"margin": 0.03, "all methods": {"on_each_member's_sign": {"agree": 8, "disagree": 0}, "on_each_pair's_order": {"agree": 7, "disagree": 1, "too_close_to_tell": 20}}, "PBEsol against r²SCAN": {"on_each_member's_sign": {"agree": 8, "disagree": 0}, "on_each_pair's_order": {"agree": 7, "disagree": 1, "too_close_to_tell": 20}, "mean_difference": 0.122, "mean_absolute_difference_as_percent_of_the_mean_size": 5.0, "mean_absolute_difference_in_changes_between_members_as_percent_of_their_mean_size": 41.1}, "RPBE against r²SCAN": {"on_each_member's_sign": {"agree": 8, "disagree": 0}, "on_each_pair's_order": {"agree": 7, "disagree": 0, "too_close_to_tell": 21}, "mean_difference": -0.296, "mean_absolute_difference_as_percent_of_the_mean_size": 12.0, "mean_absolute_difference_in_changes_between_members_as_percent_of_their_mean_size": 26.9}}}]}